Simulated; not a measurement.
{"title": "Diffusion of F through β-Ta, as an interstitial", "series": ["F in elemental metals, between the sites", "Light impurities in β-Ta, between the sites"], "method": "Plane-wave PAW DFT in VASP 6.6.1, in a neutral periodic cell of the ideal crystal, of fixed size, with no spin–orbit coupling. The supercells have no spin, though PBEsol tested the guest's main structures for a moment. The learned potentials PET-OMat-S 1.0 and PET-MAD-S 1.6 proposed structures and shaped the optimiser's steps, and give none of the values. r²SCAN relaxed them with quicker settings: a coarse 2×2×2 k-mesh, a smearing of 0.2 eV, a cutoff of 400 eV, and softer PAW datasets, some with fewer semicore shells. Those also gave the guest's force constants, by central differences with the host held still. Its final energies are single points at 500 eV, with the recommended or harder datasets, on a 4×4×4 mesh in the coarse mesh's density (Harris's energy), extrapolated from a smearing of 0.1 eV to none. For those each structure was given any symmetry that it had within 0.1 Å, and stretched to those datasets' lattice, which was relaxed at 800 eV. r²SCAN+rVV10, PBEsol and RPBE gave single points at those structures on the coarse mesh, stretched to each one's own lattice (for r²SCAN+rVV10 only to first order, by the pressure), and take r²SCAN's correction for the mesh and its force constants. Each relaxed its own gases and elements.", "search": "Between them the potentials found 25 forms and tried 138 paths. r²SCAN's runs on those that could matter numbered 52 for single points, 3 for relaxations and 10 for searches for saddles. Each new saddle that converged was followed down to its ends. Twenty random cases were searched again, harder and from another seed but with the same potentials. They gave no path that was over 0.02 eV (1%) lower. The guest may push out a host atom that stays near, but the crystal has no other defect. In a real film, grain boundaries are often much faster than the lattice.", "definitions": "A migration barrier is the highest saddle of the lowest path found on which the guest can travel without end in those directions, over its lowest form. Directions are on the conventional cell's three axes. The diffusivity is a lone interstitial's, from harmonic transition-state theory for each hop found, summed over the crystal's network of them. It counts only the guest's own vibrations, and leaves out the host's, tunnelling, recrossing, expansion, melting and changes of phase. The theory fails where a barrier is under a few kT, and an error of 0.1 eV is 0.75 decades at 400 °C. The activation energy and D₀ are those of the tangent to ln D against 1/kT. The permeability is the interstitials' steady flux times a film's thickness, with 1 bar of each named gas on one side and no guest on the other. It assumes a dilute solution, surfaces in equilibrium with the gases, and that no compound of the guest forms, so under a reactive gas it's only a coefficient, to be scaled down to the guest's real activity. A relaxation volume is the defect's swelling of the crystal at a fixed shape: the rise in the cell's pressure times its volume, over the bulk modulus for an even scaling of the perfect crystal. A free crystal's can differ much where the crystal is anisotropic or its atoms shift under pressure, and a small one even in sign. The strain energy is roughly what the even swelling would release, and hasn't been taken off.", "known_errors": "We found no sound measurement for this sort of guest and host, so these values are unchecked. In tests, a still finer mesh moved barriers by up to 0.04 eV (3%) in eight cases, harder datasets at 600 eV by up to 0.01 eV (1%) in six, and a self-consistent density by as much in five. The fine mesh's own correction can be 0.2 eV (about 10%), so the path that the coarse one chose may not be quite the lowest. The cell's size wasn't tested. Relaxation volumes come from the coarse mesh, and were up to 12% off for five interstitials, and probably about 20% for copper's vacancy, though one doubtful test gave 50%. A hop that seemed to lie well under the highest had only one single point, which can miss its top.", "host": {"name": "β-Ta", "structure": "σ type (the β phase)", "space_group": "P4_2/mnm (136)", "r²SCAN lattice constants, Å": [10.221, 10.221, 5.308], "r²SCAN bulk modulus, under a uniform stretch with no relaxation, GPa": 206, "supercell": "120 sites, about 14 Å or more from their images"}, "traps": "In r²SCAN, a vacancy binds this guest by 1.70 eV. Such traps lower the effective diffusivity, but not the steady permeation by interstitials.", "values": {"migration barrier along [0 0 1], eV": {"static": {"r²SCAN": 0.98, "r²SCAN+rVV10": 0.99, "PBEsol": 0.88, "RPBE": 0.83}, "with zero-point energies": {"r²SCAN": 0.95, "r²SCAN+rVV10": 0.97, "PBEsol": 0.86, "RPBE": 0.8}}, "migration barrier in all three dimensions, eV": {"static": {"r²SCAN": 1.11, "r²SCAN+rVV10": 1.13, "PBEsol": 0.96, "RPBE": 0.93}, "with zero-point energies": {"r²SCAN": 1.09, "r²SCAN+rVV10": 1.1, "PBEsol": 0.94, "RPBE": 0.91}}, "agreement": "r²SCAN, r²SCAN+rVV10, PBEsol and RPBE put the lowest static barrier from 0.83 to 0.99 eV, a spread of 16% of r²SCAN's value.", "diffusivity in the fastest direction": {"direction, in r²SCAN at 400 °C": "along [0 0 1]", "log₁₀ D, with D in m²/s": {"100 °C": {"r²SCAN": -18.9, "r²SCAN+rVV10": -19.1, "PBEsol": -17.6, "RPBE": -16.9}, "400 °C": {"r²SCAN": -13.0, "r²SCAN+rVV10": -13.2, "PBEsol": -12.3, "RPBE": -11.9}, "800 °C": {"r²SCAN": -10.4, "r²SCAN+rVV10": -10.5, "PBEsol": -9.9, "RPBE": -9.7}}, "activation energy at 400 °C, eV": {"r²SCAN": 0.96, "r²SCAN+rVV10": 0.98, "PBEsol": 0.86, "RPBE": 0.81}, "log₁₀ D₀ at 400 °C, with D₀ in m²/s": {"r²SCAN": -5.8, "r²SCAN+rVV10": -5.8, "PBEsol": -5.9, "RPBE": -5.8}}, "diffusivity in the slowest direction": {"direction, in r²SCAN at 400 °C": "within the (0 0 1) plane", "log₁₀ D, with D in m²/s": {"100 °C": {"r²SCAN": -20.8, "r²SCAN+rVV10": -21.0, "PBEsol": -18.8, "RPBE": -18.4}, "400 °C": {"r²SCAN": -14.1, "r²SCAN+rVV10": -14.3, "PBEsol": -13.0, "RPBE": -12.8}, "800 °C": {"r²SCAN": -11.1, "r²SCAN+rVV10": -11.2, "PBEsol": -10.5, "RPBE": -10.3}}, "activation energy at 400 °C, eV": {"r²SCAN": 1.1, "r²SCAN+rVV10": 1.11, "PBEsol": 0.94, "RPBE": 0.91}, "log₁₀ D₀ at 400 °C, with D₀ in m²/s": {"r²SCAN": -5.9, "r²SCAN+rVV10": -5.9, "PBEsol": -6.0, "RPBE": -6.0}}, "log₁₀ of the permeability in the fastest direction, in atoms m⁻¹ s⁻¹": {"under F₂": {"100 °C": {"r²SCAN": 30.4, "r²SCAN+rVV10": 31.2, "PBEsol": 26.4, "RPBE": 21.3}, "400 °C": {"r²SCAN": 25.0, "r²SCAN+rVV10": 25.4, "PBEsol": 22.7, "RPBE": 19.9}, "800 °C": {"r²SCAN": 22.4, "r²SCAN+rVV10": 22.7, "PBEsol": 21.0, "RPBE": 19.2}}, "under HF and H₂": {"100 °C": {"r²SCAN": -7.0, "r²SCAN+rVV10": -6.1, "PBEsol": -10.8, "RPBE": -14.4}, "400 °C": {"r²SCAN": 4.1, "r²SCAN+rVV10": 4.5, "PBEsol": 2.0, "RPBE": 0.0}, "800 °C": {"r²SCAN": 9.2, "r²SCAN+rVV10": 9.5, "PBEsol": 7.9, "RPBE": 6.6}}}}, "the lowest form, in r²SCAN": {"form": "The guest lies 1.85 Å from the nearest site, which is one of Ta.", "guest's nearest atoms' distances, Å": {"Ta": [2.13, 2.15, 2.16, 2.22, 2.22]}, "guest's Bader charge, e": -0.87, "guest's Bader volume, Å³": 7.9, "quanta of the guest's vibrations, meV": [47, 52, 54], "relaxation volume, Å³": 9.0, "strain energy of the fixed cell, eV": 0.02, "atoms around the guest (x y z from it, Å)": "Ta -1.03 1.86 0.05; Ta -0.46 -1.42 -1.55; Ta 1.44 -0.33 1.58; Ta 1.61 0.82 -1.29; Ta -1.51 -0.94 1.33; Ta -0.99 1.71 -2.65; Ta 2.24 -2.02 -1.38; Ta -0.94 1.71 2.70; Ta 0.61 -2.96 1.42; Ta 2.02 2.46 1.45"}, "the highest saddle for travel along [0 0 1], in r²SCAN": {"on a hop in which": "the guest moves 1.56 Å", "form": "The guest lies 1.62 Å from the nearest site, which is one of Ta.", "guest's nearest atoms' distances, Å": {"Ta": [2.04, 2.05, 2.22, 2.35]}, "guest's Bader charge, e": -0.86, "guest's Bader volume, Å³": 8.4, "quanta of the guest's vibrations across the path, meV": [28, 73], "relaxation volume, Å³": 10.0, "strain energy of the fixed cell, eV": 0.03, "atoms around the guest (x y z from it, Å)": "Ta 1.26 -1.30 -0.95; Ta -1.63 1.05 0.67; Ta 1.49 1.57 0.48; Ta 1.01 -1.09 1.81; Ta -1.59 -0.24 -2.19; Ta -2.12 -1.89 0.52; Ta 0.41 1.93 -2.29; Ta -1.63 -0.23 3.19"}, "the highest saddle for travel in all three dimensions, in r²SCAN": {"on a hop in which": "the guest moves 2.61 Å", "form": "The guest lies 1.73 Å from the nearest site, which is one of Ta.", "guest's nearest atoms' distances, Å": {"Ta": [2.09, 2.09, 2.11, 2.14]}, "guest's Bader charge, e": -0.86, "guest's Bader volume, Å³": 8.0, "quanta of the guest's vibrations across the path, meV": [45, 63], "relaxation volume, Å³": 10.6, "strain energy of the fixed cell, eV": 0.03, "atoms around the guest (x y z from it, Å)": "Ta 0.46 1.74 -1.06; Ta 0.08 0.62 2.00; Ta 1.10 -1.27 -1.28; Ta -1.67 -0.51 -1.24; Ta -0.63 -2.09 1.76; Ta 2.20 -1.45 1.61; Ta -2.74 -0.07 1.61; Ta 3.10 1.11 0.30; Ta -2.16 2.55 0.34"}, "path": {"about": "These hops can be repeated without end, with any steps between forms that differ by under 0.35 Å, which are taken to have no barrier and aren't listed. Energies here are r²SCAN's with the quicker settings, which can be 0.1 eV or more off, over form A, which is the lowest. A form with no energy wasn't fully relaxed in DFT, and its shape may be a learned potential's.", "forms": {"A": {"energy, eV": 0.0, "form": "The guest lies 1.85 Å from the nearest site, which is one of Ta.", "guest's nearest atoms' distances, Å": {"Ta": [2.13, 2.15, 2.16, 2.22, 2.22]}}, "B": {"energy, eV": null, "form": "The guest lies 1.76 Å from the nearest site, which is one of Ta.", "guest's nearest atoms' distances, Å": {"Ta": [2.08, 2.11, 2.12, 2.28]}}, "C": {"energy, eV": null, "form": "The guest lies 1.7 Å from the nearest site, which is one of Ta.", "guest's nearest atoms' distances, Å": {"Ta": [2.07, 2.1, 2.11, 2.3]}}}, "hops": [{"from": "A", "to": "B", "in which": "the guest moves 1.54 Å", "top, eV": 0.77}, {"from": "B", "to": "A", "in which": "the guest moves 1.54 Å", "top, eV": 0.77}, {"from": "A", "to": "C", "in which": "the guest moves 1.56 Å", "top, eV": 0.95}, {"from": "C", "to": "A", "in which": "the guest moves 1.56 Å", "top, eV": 0.95}]}, "run_times": ["a perfect crystal, relaxed in r²SCAN in VASP, 3 runs (1 to 30 atoms): 60 to 4,807 s each on 32 vCPUs (AMD EPYC).", "a perfect crystal, relaxed in PBEsol in VASP, 2 runs (1 to 30 atoms): 65 to 2,966 s each on 32 vCPUs (AMD EPYC, Intel Xeon).", "a perfect crystal, relaxed in RPBE in VASP, 2 runs (1 to 30 atoms): 53 to 4,966 s each on 32 vCPUs (AMD EPYC, Intel Xeon).", "a perfect crystal, relaxed in r²SCAN+rVV10 in VASP, 2 runs (1 to 30 atoms): 73 to 3,848 s each on 32 vCPUs (AMD EPYC).", "a reference gas, relaxed in r²SCAN in VASP, with its vibrations, 3 runs (2 atoms): 197 to 355 s each on 16 vCPUs (AMD EPYC, Intel Xeon).", "a reference gas, relaxed in PBEsol in VASP, with its vibrations, 3 runs (2 atoms): 142 to 195 s each on 16 vCPUs (AMD EPYC, Intel Xeon).", "a reference gas, relaxed in RPBE in VASP, with its vibrations, 3 runs (2 atoms): 90 to 153 s each on 16 vCPUs (AMD EPYC).", "a reference gas, relaxed in r²SCAN+rVV10 in VASP, with its vibrations, 3 runs (2 atoms): 550 to 829 s each on 16 vCPUs (AMD EPYC).", "single points in r²SCAN and r²SCAN+rVV10 in VASP, with Bader charges by critic2, and r²SCAN's levels on the fine mesh, 8 runs (120 to 121 atoms): 7,136 to 15,836 s each on 32 vCPUs (AMD EPYC, Intel Xeon).", "a PBEsol single point in VASP, on the coarse mesh, 8 runs (120 to 121 atoms): 1,359 to 2,473 s each on 16 vCPUs (AMD EPYC).", "a RPBE single point in VASP, on the coarse mesh, 8 runs (120 to 121 atoms): 1,374 to 2,657 s each on 16 vCPUs (AMD EPYC).", "a search for forms and paths with the learned potential PET-OMat-S 1.0, which only proposes structures (121 atoms): 1,050 s on 8 vCPUs (Intel Xeon).", "a search for forms and paths with the learned potential PET-MAD-S 1.6, which only proposes structures (121 atoms): 1,555 s on 8 vCPUs (AMD EPYC).", "the choice of the next runs, with any further paths from the learned potential PET-OMat-S 1.0, 9 runs: 2 to 397 s each on 4 vCPUs (AMD EPYC, Intel Xeon).", "a r²SCAN single point in VASP, to screen a proposed structure, 52 runs (121 atoms): 945 to 3,053 s each on 16 vCPUs (AMD EPYC, Intel Xeon).", "a r²SCAN relaxation in VASP, with the guest's force constants, 3 runs (121 atoms): 6,273 to 10,877 s each on 32 vCPUs (AMD EPYC).", "a r²SCAN search for a saddle in VASP, with the guest's force constants and a descent to its ends, 9 runs (121 atoms): 9,369 to 34,606 s each on 32 vCPUs (AMD EPYC, Intel Xeon).", "a r²SCAN search for a saddle in VASP, from an elastic band, with the guest's force constants and a descent to its ends (121 atoms): 25,394 s on 32 vCPUs (AMD EPYC).", "a loose r²SCAN elastic band in VASP, to start a search for a saddle (121 atoms): 16,628 s on 32 vCPUs (AMD EPYC).", "a learned potential's force constants, which shape the optimiser's steps (121 atoms): 52 s on 16 vCPUs (AMD EPYC 9755).", "the choice of the next runs, with any further paths from the learned potential PET-OMat-S 1.0, 2 runs: 5 to 36 s each on 16 vCPUs (AMD EPYC 9755).", "PBEsol single points in VASP, with and without spin, 2 runs (121 atoms): 3,737 to 4,238 s each on 16 vCPUs (AMD EPYC)."]}